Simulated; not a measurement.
{"formula": "YNi2GaSi", "space_group": "P4/nmm", "property": "plasma frequency and Fermi velocity", "method": {"name": "r²SCAN", "program": "The DFT code and BoltzTraP2 26.3.1", "known_error": "In our tests on 28 metals, its plasma frequencies missed the measured ones by 13% in the median and were mostly too high, most of all in the magnets Fe and FeSn, at 1.7 and 2.6 times the measured."}, "notes": ["BoltzTraP2 interpolated the bands from 845 irreducible k-points. The sums over the Fermi surface are at 300 K, without spin–orbit coupling. The plasma frequency is Drude's, unscreened. All electrons are taken to have one mean free path λ, which isn't calculated. Correlations that make electrons heavier are left out."], "values": {"plasma_frequency_eV": 4.77, "rms_fermi_velocity_1e5_m_per_s": 4.73, "resistivity_times_mean_free_path_1e-16_ohm_m2": 10.7, "lowest_plasma_frequency_eV": 3.62, "highest_plasma_frequency_eV": 5.25, "resistivity_times_mean_free_path_along_best_axis_1e-16_ohm_m2": 8.76, "resistivity_times_mean_free_path_along_worst_axis_1e-16_ohm_m2": 19.5}, "structure": {"origin_choice": 2, "cell": {"a": 3.972, "c": 9.684}, "sites": [["Y", "2c", 0.25, 0.25, 0.2456], ["Ni", "2a", 0.75, 0.25, 0], ["Ni", "2c", 0.25, 0.25, 0.6437], ["Ga", "2b", 0.75, 0.25, 0.5], ["Si", "2c", 0.25, 0.25, 0.8762]], "relaxed_in": "r²SCAN", "starting_structure": "a guess, made by putting other elements into another crystal's structure, and relaxing or resizing it with learned potentials"}, "ground_state": {"method": "r²SCAN", "program": "dft", "energy_above_hull_meV_per_atom": 0, "magnetic_order": "none"}, "notes_on_the_results": {"notes": ["The plasma frequency is 5.25 eV in the ab plane and 3.62 along c, with a root mean square of 4.77. On their own k-mesh, these sums have 0.59 states per eV and atom at the Fermi level.", "The resistivity times λ is 8.76 × 10⁻¹⁶ Ω m² in the ab plane and 19.5 along c, with a harmonic mean of 10.7."]}, "run_times": {"this_property": ["r²SCAN single point with band energies (10 atoms, 294 k-points, bands at 60 k-points): 16 s on 4 vCPUs (AMD EPYC).", "r²SCAN single point with band energies, 6 runs (10 atoms, 294 k-points): from 9 s (bands at 140 k-points) to 17 s (bands at 845 k-points) on 16 vCPUs (AMD EPYC), summing to 69 s.", "BoltzTraP2, band interpolation and Boltzmann transport, 4 runs (10 atoms, 8 bands): from 5 s (140 irreducible k-points) to 9 s (845 irreducible k-points) on 4 vCPUs, summing to 29 s.", "Together these used 21 vCPU-minutes."]}}